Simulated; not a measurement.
{"series": "Adsorption of imidazole on metals with adsorbed O", "what_changes": "the metal, with its usual cover of O", "about": "These values are gathered from the members' own records, and the series may have further members that aren't given here. A pair of members is compared in the methods that have both. The methods disagree on it if two put it in opposite orders, each by more than any stated margin, and it's otherwise too close to tell if one is within that margin. Signs are counted likewise. A percentage is null where the mean size is within the margin. Agreement between methods doesn't show that they're right.", "quantities": [{"quantity": "adsorption energy, in eV", "methods_and_checks": ["Plane-wave PAW DFT, with one adsorbate in a periodic slab's cell. A learned potential proposed the poses, r²SCAN+rVV10 relaxed the best, and the other functionals took its lowest structure, which they relaxed again on metals and left as it was elsewhere, so another form may be lower in them. Each value is for the lowest structure found in which the adsorbate stays whole, counted from the clean slab and the free adsorbate, and is negative for binding. A member that reacted in every start, or in effect in its lowest structure, is missing. Reactions weren't searched for and no barrier was calculated, so a member with no remark on a lower product may be only metastable too. Members can also differ in their cell, as each one's coverage shows, and unlike surfaces in their slab's thickness and in how fully they're ended."], "members": [{"member": "Mo(110), with half a layer of O in threefold hollows (2×1)", "note": "0.9 per nm²; N bonded to the surface's Mo at 2.30 Å; the search also met a lower product of a reaction, at -2.15 eV in r²SCAN+rVV10; its class is unchecked against measurements", "r²SCAN+rVV10": -1.44, "rev-vdW-DF2": -1.28, "vdW-DF2": -0.94}, {"member": "Ru(0001), with a quarter layer of O in hcp hollows (2×2)", "note": "1.0 per nm²; N bonded to the surface's Ru at 2.17 Å; its class is unchecked against measurements", "r²SCAN+rVV10": -1.76, "rev-vdW-DF2": -1.59, "vdW-DF2": -1.29}, {"member": "W(110), with half a layer of O in threefold hollows (2×1)", "note": "0.9 per nm²; N bonded to the surface's W at 2.25 Å; the search also met a lower product of a reaction, at -2.46 eV in r²SCAN+rVV10; its class is unchecked against measurements", "r²SCAN+rVV10": -1.44, "rev-vdW-DF2": -1.3, "vdW-DF2": -1.05}], "agreement": {"margin": 0.05, "all methods": {"on_each_member's_sign": {"agree": 3, "disagree": 0}, "on_each_pair's_order": {"agree": 2, "disagree": 0, "too_close_to_tell": 1}}, "rev-vdW-DF2 against r²SCAN+rVV10": {"on_each_member's_sign": {"agree": 3, "disagree": 0}, "on_each_pair's_order": {"agree": 2, "disagree": 0, "too_close_to_tell": 1}, "mean_difference": 0.157, "mean_absolute_difference_as_percent_of_the_mean_size": 10.1, "mean_absolute_difference_in_changes_between_members_as_percent_of_their_mean_size": 9.4}, "vdW-DF2 against r²SCAN+rVV10": {"on_each_member's_sign": {"agree": 3, "disagree": 0}, "on_each_pair's_order": {"agree": 2, "disagree": 0, "too_close_to_tell": 1}, "mean_difference": 0.453, "mean_absolute_difference_as_percent_of_the_mean_size": 29.3, "mean_absolute_difference_in_changes_between_members_as_percent_of_their_mean_size": 34.4}}}]}